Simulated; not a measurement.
{"material": "Fddd RuAl₂(001) on R-3m Bi₂Se₃(0001)", "family": "junctions of semiconductors and insulators", "design": {"substrate": "Bi2Se3", "film": "RuAl2", "fit": 1}, "method": "One abrupt interface between two stoichiometric slabs in vacuum, at 0 K, with the film strained to the substrate. Indices are on the axes of each space group's standard setting. Each crystal was relaxed beforehand in r²SCAN+rVV10 in VASP. The learned potential PET-MAD ranked its faces and endings, and with D3 chose the arrangement, and but for magnetic metals and some other magnets set the film's thinning and inner displacements and each slab's far face, which DFT holds as they are. r²SCAN+rVV10 in our DFT code (PAW, 480 eV, dipole correction) relaxed up to 6 Å on each side of the interface, and the same atoms of each slab alone, for up to three pairs of endings. The values are those of the pair with the highest work of separation less the cost of its two cuts, which is the potential's less what the bare slabs gain in DFT. Band edges are those of the unstrained bulk crystals in HSE06, plus any spin–orbit shift, lined up by the atoms' potentials in each slab's middle, and followed to the interface along any field there. The spin–orbit shifts of Bi₂Se₃ and RuAl₂ are HSE06's own, on that build. They're how far the whole zone's edges move, against the mean potential, when the coupling is turned on.", "check_against_measurements": {"summary": "The valence offsets were compared with published measurements on 103 pairs, whatever face was measured, and the conduction offsets on 40, many of them derived from measured gaps. They were 0.91 and 0.93 eV off (root mean square). Half of the valence offsets were within 0.38 eV, but 19 missed by over 1 eV, and the worst by 3.9 eV. Sorted afterwards, those with a face that is said to be made neutral by a partly filled plane, or with a warning of a field, did no better than predicting no change, and those with a gap of over 6 eV were about 1.2 eV off. The work and the dipole are unchecked. About a fifth of the library was added after this comparison: most of its magnets, ordered alloys and semimetals, every crystal of over 24 atoms, and those with Pr, Nd or a noble gas.", "properties": {"valence offset": {"bar": "missed, with a mean error in a change of 0.92 eV, against a bar of 0.35 and 1.76 for predicting no change", "least_change_taken_as_resolved": "0.95 eV"}, "conduction offset": {"bar": "missed, with a mean error in a change of 0.70 eV, against a bar of 0.35 and 1.42 for predicting no change", "least_change_taken_as_resolved": "0.95 eV"}}}, "known_limit": "Our DFT code often warns that a k-mesh, which is shifted off Γ, lacks the crystal's symmetry. For 107 bulk crystals with that warning, the HSE06 gaps were within 0.1 eV of VASP's. Its effect on the slabs is untested.", "warnings": ["Nothing tests how far the two crystals would react in time, or whether this interface could be grown. Other faces, endings or oxygen contents can give very different values."], "caution": "Some of these results are doubtful; see the notes after them.", "substrate": {"formula": "Bi2Se3", "space_group": "R-3m", "lattice_lengths_A": [4.148, 4.148, 29.205], "face": "(0001)", "cells_in_the_ending": 1, "outer_planes_before_relaxing": "Se, Bi at 1.6 Å", "on_the_relaxed_bare_face": "each element's outermost atom lies at a depth of 0.0 Å for Se and 1.6 Å for Bi", "hse06_gap_eV": null, "r2scan_rvv10_gap_without_spin_orbit_coupling_eV": 0.57, "spin_orbit_coupling_included": true, "bare_ionisation_energy_eV": null, "bare_electron_affinity_eV": null}, "film": {"formula": "RuAl2", "space_group": "Fddd", "lattice_lengths_A": [4.699, 7.963, 8.772], "face": "(001)", "cells_in_the_ending": 1, "outer_planes_before_relaxing": "RuAl₂, RuAl₂ at 2.2 Å", "on_the_relaxed_bare_face": "each element's outermost atom lies at a depth of 0.0 Å for Al and 0.1 Å for Ru", "note": "The lattice lengths are the unstrained crystal's, and the bare levels the strained film's.", "hse06_gap_eV": 0.59, "r2scan_rvv10_gap_without_spin_orbit_coupling_eV": 0.18, "spin_orbit_coupling_included": true, "bare_ionisation_energy_eV": 4.35, "bare_electron_affinity_eV": 3.76}, "fit": "3 cells of RuAl₂(001) on 4 of Bi₂Se₃(0001), with [310] along [1-210], in 59.6 Å² and 159 atoms; the film is strained by +4.2% and +1.9% in the plane and −1.1% along its normal", "values": {"valence_offset_eV": null, "conduction_offset_eV": null, "work_of_separation_J_per_m2": 0.9, "shortest_distance_across_A": 2.54, "interface_dipole_eV": null, "alignment": null}, "standard_errors": {"valence_offset_eV": null, "conduction_offset_eV": null, "interface_dipole_eV": null}, "definitions": {"valence_offset_eV": "The film's valence edge less the substrate's.", "conduction_offset_eV": "The film's conduction edge less the substrate's.", "work_of_separation_J_per_m2": "The energy to part the interface into two relaxed slabs, with the film still strained.", "shortest_distance_across_A": "The shortest distance between an atom of the substrate and one of the film.", "interface_dipole_eV": "How far joining raises the film's levels against the substrate's, from where a common vacuum level puts them.", "standard_errors": "Rough allowances for tied endings, a field in a slab, charge in r²SCAN's bands or a semimetal's gap on the k-mesh. They aren't statistical, and leave out the method's own error."}, "search": ["the learned potential PET-MAD, with D3's dispersion, relaxed 32 placings, and has a work of separation of 0.95 J/m² for this one", "Bi₂Se₃ ends, before relaxing and in one cell of its face, in Se, Bi at 1.6 Å", "RuAl₂ ends, before relaxing and in one cell of its face, in RuAl₂, RuAl₂ at 2.2 Å"], "other_endings": [], "bonding": "shortest distance across 2.54 Å (Ru–Se, the film's atom first); contacts within 1.17 times their covalent radii and 0.7 Å of both atoms' shortest: Ru–Se 5.0 per nm² at 2.54–2.55 Å, Al–Se 1.7 per nm² at 2.60 Å", "structure": {"cell_A": [[8.295, 0.0, 0.0], [-4.148, 7.184, 0.0], [0.0, 0.0, 64.0]], "symbols": "Se Bi Se Bi Se Se Bi Se Bi Se Se Bi Se Bi Se Se Bi Se Bi Se Se Bi Se Bi Se Se Bi Se Bi Se Se Bi Se Bi Se Se Bi Se Bi Se Se Bi Se Bi Se Se Bi Se Bi Se Se Bi Se Bi Se Se Bi Se Bi Se Ru Al Al Ru Al Al Ru Al Al Ru Al Al Ru Al Al Ru Al Al Ru Al Al Ru Al Al Ru Al Al Ru Al Al Ru Al Al Ru Al Al Ru Al Al Ru Al Al Ru Al Al Ru Al Al Ru Al Al Ru Al Al Ru Al Al Ru Al Al Ru Al Al Ru Al Al Ru Al Al Ru Al Al Ru Al Al Ru Al Al Ru Al Al Ru Al Al Ru Al Al Ru Al Al Ru Al Al Ru Al Al Ru Al Al", "substrate_atoms": 60, "positions_from_the_learned_potential_A": [[2.08, 3.6, 6.65], [2.08, 1.2, 8.19], [0.01, 2.4, 10.13], [-0.0, 0.0, 12.05], [2.07, 1.2, 13.61], [-0.0, 2.39, 16.35], [-0.0, 0.0, 17.91], [2.07, 1.2, 19.85], [-0.0, 2.39, 21.78], [0.0, 0.0, 23.34], [2.07, 1.2, 26.09], [-0.0, 2.39, 27.65], [0.05, 0.1, 29.7], [2.04, 1.22, 31.42], [0.13, 2.13, 33.35], [4.16, 0.01, 6.65], [0.01, 4.8, 8.19], [-2.07, 5.99, 10.13], [-2.07, 3.59, 12.05], [0.0, 4.79, 13.61], [-2.07, 5.99, 16.35], [-2.07, 3.59, 17.91], [-0.0, 4.79, 19.85], [-2.07, 5.99, 21.78], [-2.07, 3.59, 23.34], [-0.0, 4.79, 26.09], [-2.07, 5.99, 27.65], [6.11, 3.61, 29.7], [0.03, 4.79, 31.42], [-2.08, 5.97, 32.82], [-2.07, 3.6, 6.65], [6.23, 1.2, 8.19], [4.15, 2.4, 10.13], [4.15, 0.0, 12.05], [6.22, 1.2, 13.61], [4.15, 2.39, 16.35], [4.15, 0.0, 17.91], [6.22, 1.2, 19.85], [4.15, 2.39, 21.78], [4.15, 0.0, 23.34], [6.22, 1.2, 26.09], [4.15, 2.39, 27.65], [0.05, 7.07, 29.68], [6.19, 1.23, 31.85], [4.27, 2.68, 33.38], [0.01, 0.01, 6.65], [4.15, 4.8, 8.19], [2.08, 5.99, 10.13], [2.07, 3.59, 12.05], [4.15, 4.79, 13.61], [2.07, 5.99, 16.35], [2.07, 3.59, 17.91], [4.15, 4.79, 19.85], [2.07, 5.99, 21.78], [2.07, 3.59, 23.34], [4.15, 4.79, 26.09], [2.07, 5.99, 27.65], [2.07, 3.58, 29.52], [4.11, 4.77, 31.44], [1.76, 6.05, 33.38], [-1.38, 2.41, 57.17], [4.1, 2.41, 57.35], [5.57, 0.02, 57.35], [-1.38, 4.8, 55.06], [5.54, 2.45, 55.13], [-0.02, 7.15, 55.13], [4.84, 3.61, 52.93], [6.2, 1.17, 52.95], [3.49, 1.26, 52.95], [4.84, 1.21, 50.79], [-0.66, 6.05, 50.79], [6.2, 3.56, 50.79], [-1.38, 2.41, 48.62], [4.12, 2.37, 48.62], [5.56, 0.06, 48.62], [-1.38, 4.8, 46.45], [5.56, 2.45, 46.45], [-0.02, 7.15, 46.46], [4.84, 3.61, 44.29], [6.2, 1.17, 44.28], [3.49, 1.26, 44.29], [4.84, 1.21, 42.12], [-0.66, 6.05, 42.12], [6.2, 3.56, 42.12], [-1.38, 2.41, 39.97], [4.11, 2.36, 39.97], [5.56, 0.06, 39.96], [-1.39, 4.82, 37.81], [5.55, 2.48, 37.82], [4.13, 0.0, 37.79], [4.84, 3.56, 35.69], [6.2, 1.18, 35.71], [3.36, 1.19, 35.58], [2.76, 4.8, 57.17], [-0.05, 4.8, 57.35], [1.43, 2.41, 57.35], [6.91, 0.01, 55.06], [1.4, 4.84, 55.13], [-0.02, 2.36, 55.13], [0.69, 6.0, 52.93], [2.05, 3.57, 52.95], [-0.66, 3.65, 52.95], [0.69, 3.61, 50.79], [-0.66, 1.26, 50.79], [2.05, 5.96, 50.79], [2.77, 4.8, 48.62], [-0.02, 4.76, 48.62], [1.41, 2.45, 48.62], [6.91, 0.01, 46.45], [1.41, 4.85, 46.45], [-0.02, 2.36, 46.46], [0.69, 6.0, 44.29], [2.05, 3.56, 44.28], [-0.66, 3.65, 44.29], [0.69, 3.61, 42.12], [-0.66, 1.26, 42.12], [2.05, 5.96, 42.12], [2.76, 4.8, 39.97], [-0.04, 4.76, 39.96], [1.4, 2.45, 39.96], [6.93, 0.01, 37.83], [1.39, 4.86, 37.81], [-0.02, 2.37, 37.78], [0.72, 5.99, 35.69], [2.1, 3.59, 35.68], [-0.72, 3.67, 35.59], [2.76, 0.01, 57.17], [8.25, 0.01, 57.35], [-2.72, 4.8, 57.35], [2.76, 2.41, 55.06], [1.4, 0.05, 55.13], [4.13, 4.76, 55.13], [0.69, 1.21, 52.93], [-2.1, 5.96, 52.95], [3.49, 6.05, 52.95], [-3.45, 6.0, 50.79], [3.49, 3.65, 50.79], [2.05, 1.17, 50.79], [2.77, 0.01, 48.62], [4.12, 7.15, 48.62], [-2.73, 4.85, 48.62], [2.77, 2.41, 46.45], [1.41, 0.06, 46.45], [4.12, 4.76, 46.46], [0.69, 1.21, 44.29], [-2.1, 5.96, 44.28], [3.49, 6.05, 44.29], [-3.45, 6.0, 42.12], [3.49, 3.65, 42.12], [2.05, 1.17, 42.12], [2.77, 0.01, 39.97], [4.15, 7.16, 39.95], [-2.74, 4.85, 39.95], [2.76, 2.39, 37.83], [1.43, 0.01, 37.74], [4.1, 4.77, 37.78], [0.65, 1.25, 35.68], [-2.06, 5.94, 35.44], [3.5, 6.06, 35.58]], "relaxed_positions_A": [[2.08, 3.6, 6.65], [2.08, 1.2, 8.19], [0.01, 2.4, 10.13], [0.0, 0.0, 12.05], [2.07, 1.2, 13.61], [0.0, 2.39, 16.35], [0.0, 0.0, 17.91], [2.07, 1.2, 19.85], [0.0, 2.39, 21.78], [0.0, 0.0, 23.34], [2.07, 1.2, 26.09], [0.0, 2.39, 27.65], [0.07, 0.1, 29.66], [2.08, 1.23, 31.48], [0.08, 2.09, 33.31], [4.16, 0.01, 6.65], [0.01, 4.8, 8.19], [-2.07, 5.99, 10.13], [-2.07, 3.59, 12.05], [0.0, 4.79, 13.61], [-2.07, 5.99, 16.35], [-2.07, 3.59, 17.91], [0.0, 4.79, 19.85], [-2.07, 5.99, 21.78], [-2.07, 3.59, 23.34], [0.0, 4.79, 26.09], [-2.07, 5.99, 27.65], [6.1, 3.63, 29.66], [0.01, 4.76, 31.47], [-2.09, 5.97, 32.87], [-2.07, 3.6, 6.65], [6.23, 1.2, 8.19], [4.15, 2.4, 10.13], [4.15, 0.0, 12.05], [6.22, 1.2, 13.61], [4.15, 2.39, 16.35], [4.15, 0.0, 17.91], [6.22, 1.2, 19.85], [4.15, 2.39, 21.78], [4.15, 0.0, 23.34], [6.22, 1.2, 26.09], [4.15, 2.39, 27.65], [0.04, 7.08, 29.63], [6.15, 1.21, 31.76], [4.33, 2.67, 33.37], [0.01, 0.01, 6.65], [4.15, 4.8, 8.19], [2.08, 5.99, 10.13], [2.07, 3.59, 12.05], [4.15, 4.79, 13.61], [2.07, 5.99, 16.35], [2.07, 3.59, 17.91], [4.15, 4.79, 19.85], [2.07, 5.99, 21.78], [2.07, 3.59, 23.34], [4.15, 4.79, 26.09], [2.07, 5.99, 27.65], [2.07, 3.59, 29.55], [4.09, 4.81, 31.44], [1.74, 6.07, 33.36], [-1.39, 2.42, 57.2], [4.09, 2.41, 57.37], [5.57, 0.02, 57.37], [-1.39, 4.81, 55.09], [5.54, 2.46, 55.16], [-0.02, 7.16, 55.16], [4.83, 3.62, 52.96], [6.19, 1.18, 52.98], [3.48, 1.26, 52.98], [4.84, 1.22, 50.82], [-0.66, 6.05, 50.82], [6.19, 3.57, 50.82], [-1.39, 2.42, 48.65], [4.12, 2.37, 48.65], [5.56, 0.07, 48.65], [-1.39, 4.81, 46.48], [5.56, 2.46, 46.48], [-0.03, 7.16, 46.48], [4.84, 3.61, 44.31], [6.19, 1.18, 44.31], [3.48, 1.26, 44.31], [4.84, 1.22, 42.14], [-0.66, 6.05, 42.14], [6.19, 3.57, 42.15], [-1.38, 2.42, 39.98], [4.11, 2.36, 39.99], [5.56, 0.06, 39.99], [-1.4, 4.83, 37.81], [5.55, 2.49, 37.85], [4.13, 0.02, 37.81], [4.84, 3.56, 35.69], [6.18, 1.18, 35.73], [3.32, 1.2, 35.6], [2.76, 4.81, 57.2], [-0.05, 4.81, 57.37], [1.42, 2.42, 57.37], [6.91, 0.02, 55.09], [1.39, 4.85, 55.16], [-0.02, 2.37, 55.16], [0.69, 6.01, 52.96], [2.05, 3.58, 52.98], [-0.66, 3.66, 52.98], [0.69, 3.61, 50.82], [-0.66, 1.26, 50.82], [2.05, 5.96, 50.82], [2.76, 4.81, 48.65], [-0.03, 4.77, 48.65], [1.41, 2.46, 48.65], [6.91, 0.02, 46.48], [1.41, 4.86, 46.48], [-0.03, 2.37, 46.48], [0.69, 6.01, 44.31], [2.04, 3.57, 44.31], [-0.66, 3.66, 44.31], [0.69, 3.61, 42.14], [-0.66, 1.26, 42.14], [2.05, 5.96, 42.15], [2.76, 4.81, 39.99], [-0.05, 4.77, 39.99], [1.4, 2.46, 39.99], [6.93, 0.02, 37.83], [1.39, 4.88, 37.85], [-0.02, 2.39, 37.81], [0.72, 6.0, 35.7], [2.1, 3.62, 35.71], [-0.75, 3.66, 35.62], [2.76, 0.02, 57.2], [8.24, 0.02, 57.37], [-2.73, 4.81, 57.37], [2.76, 2.42, 55.09], [1.39, 0.06, 55.16], [4.13, 4.77, 55.16], [0.69, 1.22, 52.96], [-2.1, 5.97, 52.98], [3.48, 6.05, 52.98], [-3.46, 6.01, 50.82], [3.48, 3.66, 50.82], [2.05, 1.17, 50.82], [2.76, 0.02, 48.65], [4.12, 7.16, 48.65], [-2.74, 4.86, 48.65], [2.76, 2.42, 46.48], [1.41, 0.07, 46.48], [4.12, 4.77, 46.48], [0.69, 1.22, 44.31], [-2.1, 5.97, 44.31], [3.48, 6.05, 44.31], [-3.46, 6.01, 42.14], [3.48, 3.66, 42.14], [2.05, 1.17, 42.15], [2.76, 0.02, 39.98], [4.15, 7.17, 39.97], [-2.75, 4.85, 39.98], [2.76, 2.4, 37.83], [1.41, 0.02, 37.76], [4.1, 4.77, 37.82], [0.64, 1.3, 35.66], [-2.01, 5.95, 35.47], [3.52, 6.08, 35.63]], "largest_force_eV_per_A": 0.021}, "notes_on_the_results": {"warnings": ["The slab of Bi₂Se₃ carries a field. The values are less sure for that.", "Over the whole zone, and with spin–orbit coupling, HSE06 leaves Bi₂Se₃ next to no gap, so it has no band edges to line up.", "The slab of RuAl₂ carries a field. The values are less sure for that.", "Alone, the slab of RuAl₂ has states deep in its gap, as a face that isn't fully reconstructed does. Its bare levels, the dipole and the work may therefore be far from a real surface's, and so may the line-up where the crystals hardly bond.", "The comparison with measurements had no search of the whole zone, and took every spin–orbit shift from r²SCAN, so it doesn't test how the edges of RuAl₂ are found here."], "why_null": "Values of hse06_gap_eV, bare_ionisation_energy_eV, bare_electron_affinity_eV, valence_offset_eV, conduction_offset_eV, alignment and interface_dipole_eV that aren't known to be sound are left out."}, "run_times": ["structure search with the learned potential PET-MAD and D3 (159 atoms): 202 s on 16 vCPUs (AMD EPYC).", "r²SCAN+rVV10 potentials and edges of a bulk crystal in our DFT code, 2 runs (5 to 6 atoms): 6 to 10 s each on 16 vCPUs (AMD EPYC, Intel Xeon).", "HSE06 band edges of a bulk crystal in our DFT code, 2 runs (5 to 6 atoms): 9 to 12 s each on 16 vCPUs (AMD EPYC, Intel Xeon).", "r²SCAN+rVV10 relaxation of a slab in our DFT code, 3 runs (60 to 159 atoms): 35 to 534 s each on 16 vCPUs (AMD EPYC, Intel Xeon).", "r²SCAN+rVV10 single point of a slab in our DFT code, 3 runs (60 to 159 atoms): 38 to 529 s each on 16 vCPUs (AMD EPYC, Intel Xeon).", "HSE06 band edges of Bi₂Se₃, at listed points and over the zone, in our DFT code (5 atoms): 15 s on 16 vCPUs (AMD EPYC).", "HSE06 band edges of Bi₂Se₃ over the zone, without and with spin–orbit coupling, each started from r²SCAN, in our DFT code (5 atoms): 351 s on 16 vCPUs (Intel Xeon).", "HSE06 band edges of RuAl₂, at listed points and over the zone, in our DFT code (6 atoms): 12 s on 16 vCPUs (AMD EPYC).", "HSE06 band edges of RuAl₂ over the zone, without and with spin–orbit coupling, each started from r²SCAN, in our DFT code (6 atoms): 139 s on 16 vCPUs (Intel Xeon)."]}